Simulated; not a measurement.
{"material": "Pbam Ti₉Se₂(010) on Fm-3m CaSe(100)", "family": "metals on semiconductors and insulators", "design": {"substrate": "CaSe", "film": "Ti9Se2", "fit": 1}, "method": "One abrupt interface between two stoichiometric slabs in vacuum, at 0 K, with the film strained to the substrate. Indices are on the axes of each space group's standard setting. Each crystal was relaxed beforehand in r²SCAN+rVV10 in VASP. The learned potential PET-MAD ranked its faces and endings, and with D3 chose the arrangement, and but for magnetic metals and some other magnets set the film's thinning and inner displacements and each slab's far face, which DFT holds as they are. r²SCAN+rVV10 in our DFT code (PAW, 480 eV, dipole correction) relaxed up to 6 Å on each side of the interface, and the same atoms of each slab alone, for up to three pairs of endings. The values are those of the pair with the highest work of separation less the cost of its two cuts, which is the potential's less what the bare slabs gain in DFT. Band edges are those of the unstrained bulk crystals in HSE06, plus any spin–orbit shift from r²SCAN in VASP, lined up by the atoms' potentials in each slab's middle, and followed to the interface along any field there.", "check_against_measurements": {"summary": "The barriers were compared with published measurements on 249 pairs, whatever face was measured and with a pair's two barriers related by its measured gap, and were 0.45 eV off for electrons and 0.53 for holes (root mean square), with the largest misses on wide gaps. Their differences between two substrates under one metal beat predicting none, though for electrons only narrowly without the gaps of over 5 eV, but those between two metals on one substrate didn't: they were 0.44 eV off against 0.38, though 70% of those measured at 0.2 eV or more had the right sign. The works were compared with those of 62 pairs, mostly from liquid drops on ceramics or glass and then raised by 28% (the median by which the solid metals' calculated surface energies exceed their liquids' measured surface tensions), and were 0.76 J/m² too high on average, most of all on nitrides, SiC and diamond, and their differences were worse than predicting none (1.04 against 0.54 J/m²). The dipole is unchecked. Where two metals' barriers were calculated to differ by 0.65 eV or more, the measured difference was typically a third of that, so a ranking of metals is the calculation's, and may not hold in real contacts. The 25 electron barriers that were calculated at 0.6 eV or less, with 1.5 eV or more for holes, were 0.5 eV too low on average. About a fifth of the library was added after this comparison: most of its magnets, ordered alloys and semimetals, every crystal of over 24 atoms, and those with Pr, Nd or a noble gas. Eleven electron barriers with those metals, seven of them Cr's, were then 0.77 eV off, or 0.43 without Cr on BN, which was 2.2 eV too low. Three more were stopped unfinished.", "properties": {"electron barrier": {"bar": "missed, with an error in a change of substrate of 0.63 eV, against a bar of 0.40 and 1.31 for predicting no change", "least_change_taken_as_resolved": "0.65 eV"}, "hole barrier": {"bar": "missed, with an error in a change of substrate of 0.80 eV, against a bar of 0.40 and 1.71 for predicting no change", "least_change_taken_as_resolved": "0.8 eV"}}, "failed": {"a barrier's change between two metals on one substrate": "an error of 0.44 eV, against a bar of 0.40 and 0.38 for predicting no change", "work of separation": "an error in a change of 1.04 J/m², against a bar of 0.45 and 0.54 for predicting no change"}}, "known_limit": "Against measurements of liquid metals on crystals with a gap, this method's works of separation did worse than predicting no change. They are those of ideal, clean faces, and can be many times the measured ones, above all on diamond, SiC and nitrides. Our DFT code often warns that a k-mesh, which is shifted off Γ, lacks the crystal's symmetry. For 107 bulk crystals with that warning, the HSE06 gaps were within 0.1 eV of VASP's. Its effect on the slabs is untested.", "warnings": ["Nothing tests how far the two crystals would react in time, or whether this interface could be grown. Other faces, endings or oxygen contents can give very different values."], "substrate": {"formula": "CaSe", "space_group": "Fm-3m", "lattice_lengths_A": [5.92, 5.92, 5.92], "face": "(100)", "cells_in_the_ending": 1, "outer_planes_before_relaxing": "CaSe, CaSe at 3.0 Å", "on_the_relaxed_bare_face": "each element's outermost atom lies at a depth of 0.0 Å for Se and 0.1 Å for Ca", "hse06_gap_eV": 2.85, "r2scan_rvv10_gap_without_spin_orbit_coupling_eV": 2.46, "spin_orbit_coupling_included": true, "bare_ionisation_energy_eV": 5.04, "bare_electron_affinity_eV": 2.19}, "film": {"formula": "Ti9Se2", "space_group": "Pbam", "lattice_lengths_A": [6.796, 15.381, 3.469], "face": "(010)", "cells_in_the_ending": 1, "outer_planes_before_relaxing": "TiSe, Ti at 1.1 Å, Ti at 2.0 Å, Ti at 2.4 Å", "on_the_relaxed_bare_face": "each element's outermost atom lies at a depth of 0.0 Å for Se and 0.1 Å for Ti", "note": "The lattice lengths are the unstrained crystal's, and the bare levels the strained film's.", "bare_work_function_eV": 3.98}, "fit": "4 cells of Ti₉Se₂(010) on 5 of CaSe(100), with [10-2] along [01-3], in 87.6 Å² and 158 atoms; the film is strained by −2.6% and −4.6% in the plane and +3.6% along its normal", "values": {"electron_barrier_eV": 0.55, "hole_barrier_eV": 2.29, "work_of_separation_J_per_m2": 0.92, "shortest_distance_across_A": 2.76, "interface_dipole_eV": 1.23}, "standard_errors": {}, "definitions": {"electron_barrier_eV": "The substrate's conduction edge less the Fermi level.", "hole_barrier_eV": "The Fermi level less the substrate's valence edge.", "work_of_separation_J_per_m2": "The energy to part the interface into two relaxed slabs, with the film still strained.", "shortest_distance_across_A": "The shortest distance between an atom of the substrate and one of the film.", "interface_dipole_eV": "How far joining raises the film's levels against the substrate's, from where a common vacuum level puts them."}, "search": ["the learned potential PET-MAD, with D3's dispersion, relaxed 32 placings, and has a work of separation of 1.01 J/m² for this one", "CaSe ends, before relaxing and in one cell of its face, in CaSe, CaSe at 3.0 Å", "Ti₉Se₂ ends, before relaxing and in one cell of its face, in TiSe, Ti at 1.1 Å, Ti at 2.0 Å, Ti at 2.4 Å"], "other_endings": [], "bonding": "shortest distance across 2.76 Å (Ti–Se, the film's atom first); contacts within 1.17 times their covalent radii and 0.7 Å of both atoms' shortest: Ti–Se 6.8 per nm² at 2.76–3.15 Å, Se–Ca 5.7 per nm² at 2.94–3.45 Å, Ti–Ca 5.7 per nm² at 3.19–3.67 Å", "structure": {"cell_A": [[4.186, 8.373, 0.0], [-8.373, 4.186, 0.0], [0.0, 0.0, 48.0]], "symbols": "Ca Se Ca Se Ca Se Ca Se Ca Se Ca Se Ca Se Ca Se Ca Se Ca Se Ca Se Ca Se Ca Se Ca Se Ca Se Ca Se Ca Se Ca Se Ca Se Ca Se Ca Se Ca Se Ca Se Ca Se Ca Se Ca Se Ca Se Ca Se Ca Se Ca Se Ca Se Ca Se Ca Se Ca Se Ca Se Ti Se Ti Ti Ti Ti Ti Ti Ti Se Ti Ti Se Ti Ti Ti Ti Ti Ti Ti Se Ti Ti Se Ti Ti Ti Ti Ti Ti Ti Se Ti Ti Se Ti Ti Ti Ti Ti Ti Ti Se Ti Ti Se Ti Ti Ti Ti Ti Ti Ti Se Ti Ti Se Ti Ti Ti Ti Ti Ti Ti Se Ti Ti Se Ti Ti Ti Ti Ti Ti Ti Se Ti Ti Se Ti Ti Ti Ti Ti Ti Ti Se Ti", "substrate_atoms": 70, "positions_from_the_learned_potential_A": [[-4.19, 4.19, 6.75], [-2.09, 6.28, 6.64], [-2.09, 6.28, 9.6], [-4.19, 4.19, 9.64], [-4.19, 4.19, 12.58], [-2.09, 6.28, 12.58], [-2.09, 6.28, 15.54], [-4.19, 4.19, 15.54], [-4.19, 4.19, 18.5], [-2.09, 6.28, 18.5], [-2.09, 6.27, 21.46], [-4.14, 4.16, 21.41], [-4.28, 4.22, 24.24], [-2.17, 6.18, 24.53], [-4.19, 8.37, 6.75], [-2.09, 10.46, 6.64], [-2.09, 10.47, 9.6], [-4.19, 8.37, 9.64], [-4.19, 8.37, 12.58], [-2.09, 10.47, 12.58], [-2.09, 10.47, 15.54], [-4.19, 8.37, 15.54], [-4.19, 8.37, 18.5], [-2.09, 10.47, 18.5], [-2.12, 10.48, 21.37], [-4.19, 8.37, 21.43], [-4.09, 8.45, 24.33], [-2.08, 10.5, 24.17], [-4.19, 12.56, 6.75], [-6.28, 6.28, 6.64], [-6.28, 6.28, 9.6], [4.18, 8.37, 9.64], [0.0, 0.0, 12.58], [-6.28, 6.28, 12.58], [-6.28, 6.28, 15.54], [0.0, 0.0, 15.54], [0.0, 0.0, 18.5], [-6.28, 6.28, 18.5], [-6.29, 6.29, 21.43], [-0.04, 0.04, 21.57], [-8.25, 4.15, 24.68], [-6.18, 6.33, 24.31], [0.0, 4.19, 6.75], [2.09, 6.28, 6.64], [2.09, 6.28, 9.6], [-0.0, 4.19, 9.64], [0.0, 4.19, 12.58], [2.09, 6.28, 12.58], [2.09, 6.28, 15.54], [0.0, 4.19, 15.54], [0.0, 4.19, 18.5], [2.09, 6.28, 18.5], [2.11, 6.28, 21.48], [-0.03, 4.17, 21.58], [0.02, 4.22, 24.57], [2.13, 6.32, 24.48], [0.0, 8.37, 6.75], [-2.09, 2.09, 6.64], [-2.09, 2.09, 9.6], [-0.0, 8.37, 9.64], [0.0, 8.37, 12.58], [-2.09, 2.09, 12.58], [-2.09, 2.09, 15.54], [0.0, 8.37, 15.54], [0.0, 8.37, 18.5], [-2.09, 2.09, 18.5], [-2.08, 2.07, 21.36], [0.03, 8.37, 21.52], [-0.22, 8.34, 24.42], [-2.26, 2.09, 25.35], [-1.76, 7.51, 41.32], [3.15, 7.41, 41.36], [0.76, 6.61, 40.47], [2.15, 8.82, 39.42], [-1.55, 5.84, 39.19], [-0.27, 8.01, 38.27], [2.06, 7.04, 37.27], [-2.68, 7.2, 37.0], [-0.25, 6.28, 35.98], [-2.67, 5.46, 35.13], [1.21, 8.49, 34.88], [-1.93, 7.44, 33.65], [0.47, 6.51, 33.41], [2.89, 7.32, 32.55], [0.47, 8.24, 31.55], [-1.07, 5.94, 31.33], [-3.38, 6.96, 30.3], [1.62, 6.83, 29.38], [-0.97, 7.7, 29.17], [-2.48, 5.73, 27.65], [0.07, 6.41, 27.24], [1.54, 8.53, 27.22], [-0.72, 4.37, 41.32], [-4.17, 8.45, 41.36], [-6.56, 7.66, 40.47], [-5.17, 9.87, 39.42], [-0.5, 2.7, 39.19], [0.78, 4.87, 38.27], [-5.27, 8.09, 37.27], [-1.63, 4.06, 37.0], [0.79, 3.14, 35.98], [-1.62, 2.32, 35.13], [2.26, 5.35, 34.88], [-0.88, 4.3, 33.65], [1.51, 3.37, 33.41], [-4.44, 8.36, 32.55], [1.51, 5.1, 31.54], [-0.11, 2.92, 31.23], [-2.43, 3.96, 30.03], [-5.77, 7.9, 29.31], [-0.01, 4.68, 29.1], [-1.34, 2.41, 27.96], [0.98, 3.29, 27.23], [2.46, 5.45, 27.07], [0.33, 1.23, 41.32], [-3.13, 5.31, 41.36], [-5.51, 4.52, 40.47], [-4.12, 6.73, 39.42], [-3.64, 12.12, 39.19], [-6.55, 5.91, 38.27], [-4.22, 4.95, 37.27], [-0.59, 0.92, 37.0], [-6.53, 4.18, 35.98], [3.61, 7.55, 35.13], [-5.07, 6.4, 34.88], [0.17, 1.16, 33.65], [-5.81, 4.41, 33.41], [-3.39, 5.22, 32.55], [-5.84, 6.17, 31.53], [-7.35, 3.88, 31.26], [-1.29, 0.67, 30.27], [-4.76, 4.93, 29.26], [-7.31, 5.69, 29.09], [-4.43, 11.73, 28.18], [-6.32, 4.18, 27.2], [-5.1, 6.46, 26.91], [-2.81, 10.65, 41.32], [-2.08, 2.17, 41.36], [-0.28, 9.75, 40.47], [-3.08, 3.59, 39.42], [-2.59, 8.98, 39.19], [-5.5, 2.77, 38.27], [-3.17, 1.81, 37.27], [-3.73, 10.34, 37.0], [-1.3, 9.42, 35.98], [-3.72, 8.6, 35.13], [-4.02, 3.26, 34.88], [-2.97, 10.58, 33.65], [-0.58, 9.65, 33.41], [-2.34, 2.08, 32.55], [-4.76, 3.04, 31.53], [-2.09, 9.12, 31.3], [-4.4, 10.02, 30.3], [0.59, 9.99, 29.4], [-1.97, 10.87, 29.15], [-3.45, 8.58, 28.0], [-0.98, 9.43, 27.29], [-3.83, 3.3, 27.29]], "relaxed_positions_A": [[-4.19, 4.19, 6.75], [-2.09, 6.28, 6.64], [-2.09, 6.28, 9.6], [-4.19, 4.19, 9.64], [-4.19, 4.19, 12.58], [-2.09, 6.28, 12.58], [-2.09, 6.28, 15.54], [-4.19, 4.19, 15.54], [-4.19, 4.19, 18.5], [-2.09, 6.28, 18.5], [-2.07, 6.28, 21.48], [-4.13, 4.17, 21.39], [-4.25, 4.24, 24.25], [-2.12, 6.2, 24.45], [-4.19, 8.37, 6.75], [-2.09, 10.46, 6.64], [-2.09, 10.47, 9.6], [-4.19, 8.37, 9.64], [-4.19, 8.37, 12.58], [-2.09, 10.47, 12.58], [-2.09, 10.47, 15.54], [-4.19, 8.37, 15.54], [-4.19, 8.37, 18.5], [-2.09, 10.47, 18.5], [-2.11, 10.48, 21.39], [-4.17, 8.36, 21.4], [-4.06, 8.43, 24.34], [-2.05, 10.5, 24.18], [-4.19, 12.56, 6.75], [-6.28, 6.28, 6.64], [-6.28, 6.28, 9.6], [4.18, 8.37, 9.64], [0.0, 0.0, 12.58], [-6.28, 6.28, 12.58], [-6.28, 6.28, 15.54], [0.0, 0.0, 15.54], [0.0, 0.0, 18.5], [-6.28, 6.28, 18.5], [-6.28, 6.28, 21.44], [-0.03, 0.04, 21.54], [-8.25, 4.13, 24.78], [-6.18, 6.33, 24.3], [0.0, 4.19, 6.75], [2.09, 6.28, 6.64], [2.09, 6.28, 9.6], [-0.0, 4.19, 9.64], [0.0, 4.19, 12.58], [2.09, 6.28, 12.58], [2.09, 6.28, 15.54], [0.0, 4.19, 15.54], [0.0, 4.19, 18.5], [2.09, 6.28, 18.5], [2.12, 6.28, 21.51], [-0.02, 4.16, 21.54], [0.02, 4.2, 24.58], [2.15, 6.28, 24.46], [0.0, 8.37, 6.75], [-2.09, 2.09, 6.64], [-2.09, 2.09, 9.6], [-0.0, 8.37, 9.64], [0.0, 8.37, 12.58], [-2.09, 2.09, 12.58], [-2.09, 2.09, 15.54], [0.0, 8.37, 15.54], [0.0, 8.37, 18.5], [-2.09, 2.09, 18.5], [-2.07, 2.07, 21.38], [0.04, 8.38, 21.5], [-0.16, 8.34, 24.45], [-2.25, 2.11, 25.37], [-1.84, 7.48, 41.37], [3.08, 7.38, 41.41], [0.69, 6.58, 40.53], [2.08, 8.79, 39.47], [-1.62, 5.81, 39.24], [-0.34, 7.98, 38.32], [1.99, 7.01, 37.32], [-2.75, 7.17, 37.05], [-0.33, 6.25, 36.03], [-2.74, 5.43, 35.18], [1.14, 8.46, 34.93], [-2.0, 7.41, 33.7], [0.4, 6.48, 33.46], [2.82, 7.29, 32.61], [0.43, 8.22, 31.57], [-1.1, 5.94, 31.35], [-3.44, 6.97, 30.41], [1.63, 6.78, 29.42], [-1.03, 7.69, 29.16], [-2.53, 5.81, 27.55], [0.09, 6.46, 27.2], [1.59, 8.58, 27.34], [-0.79, 4.34, 41.37], [-4.25, 8.42, 41.41], [-6.63, 7.63, 40.53], [-5.24, 9.84, 39.47], [-0.57, 2.67, 39.24], [0.71, 4.84, 38.32], [-5.34, 8.06, 37.32], [-1.71, 4.03, 37.05], [0.72, 3.11, 36.03], [-1.7, 2.29, 35.18], [2.19, 5.32, 34.93], [-0.95, 4.27, 33.7], [1.44, 3.34, 33.46], [-4.51, 8.33, 32.61], [1.48, 5.07, 31.59], [-0.23, 2.94, 31.19], [-2.47, 4.07, 30.0], [-5.82, 7.87, 29.34], [-0.06, 4.72, 29.09], [-1.37, 2.48, 28.08], [0.94, 3.29, 27.22], [2.48, 5.44, 27.07], [0.26, 1.2, 41.37], [-3.2, 5.28, 41.41], [-5.59, 4.49, 40.53], [-4.2, 6.7, 39.47], [-3.71, 12.08, 39.24], [-6.62, 5.88, 38.32], [-4.29, 4.92, 37.32], [-0.66, 0.89, 37.05], [-6.61, 4.15, 36.03], [3.54, 7.52, 35.18], [-5.14, 6.36, 34.93], [0.09, 1.13, 33.7], [-5.88, 4.38, 33.46], [-3.46, 5.19, 32.61], [-5.89, 6.15, 31.56], [-7.45, 3.85, 31.27], [-1.33, 0.65, 30.27], [-4.79, 4.99, 29.31], [-7.38, 5.65, 29.07], [-4.44, 11.66, 28.21], [-6.32, 4.18, 27.19], [-5.12, 6.46, 26.91], [-2.88, 10.62, 41.37], [-2.15, 2.14, 41.41], [-0.35, 9.72, 40.53], [-3.15, 3.56, 39.47], [-2.67, 8.95, 39.24], [-5.57, 2.74, 38.32], [-3.25, 1.78, 37.32], [-3.8, 10.31, 37.05], [-1.37, 9.39, 36.03], [-3.79, 8.57, 35.18], [-4.09, 3.22, 34.93], [-3.05, 10.55, 33.7], [-0.65, 9.62, 33.46], [-2.42, 2.05, 32.61], [-4.79, 3.04, 31.57], [-2.11, 9.1, 31.32], [-4.41, 9.94, 30.32], [0.58, 10.07, 29.46], [-2.02, 10.87, 29.19], [-3.48, 8.53, 27.96], [-0.97, 9.46, 27.3], [-3.85, 3.34, 27.28]], "largest_force_eV_per_A": 0.075}, "run_times": ["structure search with the learned potential PET-MAD and D3 (158 atoms): 303 s on 16 vCPUs (AMD EPYC).", "r²SCAN+rVV10 potentials and edges of a bulk crystal in our DFT code (2 atoms): 9 s on 16 vCPUs (AMD EPYC).", "HSE06 band edges of a bulk crystal in our DFT code (2 atoms): 5 s on 16 vCPUs (AMD EPYC).", "r²SCAN+rVV10 relaxation of a slab in our DFT code, 3 runs (70 to 158 atoms): 47 to 1,250 s each on 16 vCPUs (Intel Xeon).", "r²SCAN+rVV10 single point of a slab in our DFT code (158 atoms): 746 s on 60 vCPUs (Intel Xeon).", "r²SCAN+rVV10 single point of a slab in our DFT code, 2 runs (70 to 88 atoms): 184 to 259 s each on 16 vCPUs (Intel Xeon)."]}